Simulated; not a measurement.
{"series": "Local modes of C_O–Y_Hf in polar orthorhombic HfO₂, by charge", "what_changes": "the charge", "about": "These values are gathered from the members' own records, and the series may have further members that aren't given here. A pair of members is compared in the methods that have both. The methods disagree on it if two put it in opposite orders, each by more than any stated margin, and it's otherwise too close to tell if one is within that margin. Signs are counted likewise. A percentage is null where the mean size is within the margin. Agreement between methods doesn't show that they're right.", "quantities": [{"quantity": "the harmonic wavenumber of the highest local vibrational mode of the defect's light atoms and their neighbours, in cm⁻¹", "methods_and_checks": ["Plane-wave PAW DFT in VASP, by finite displacements, in cells of 64 to 224 sites. Each method relaxes the defect itself, on one fixed lattice. A mode counts as local only outside the host's phonon bands, so a defect with none may still vibrate faster than one whose mode lies in a gap between them. Another method's value is for the mode that is highest in r²SCAN, though it may not be that method's own highest. It's r²SCAN's value times their ratio, which may be from a smaller cell or fewer k-points. A small v is a vacancy. For modes of heavier atoms, r²SCAN passed a check against 45 measured lines in semiconductors, with none in an oxide. It found no mode for one. Its harmonic values of the rest were 2.0% off on average and 9% at worst, and its changes between defects in one host were 8% off, with the right sign in 269 of the 270 that were over 3%. HSE06 was about 2% off, and PBEsol and RPBE 3 to 4% too low."], "members": [{"member": "-1", "note": "In r²SCAN it lies 10% above the host's phonon bands. The light atom with the largest share is C (85%), which is nearest to O at 1.61 Å and Hf at 2.11 Å.", "r²SCAN": 861.0, "HSE06": 866.0, "PBEsol": 842.0, "RPBE": 851.0}, {"member": "0", "note": "In r²SCAN it lies 14% above the host's phonon bands. The light atom with the largest share is C (61%), which is nearest to O at 1.46 Å and Hf at 2.20 Å.", "r²SCAN": 893.0, "HSE06": 963.0, "PBEsol": 921.0, "RPBE": 883.0}, {"member": "+1", "note": "In r²SCAN it lies 20% above the host's phonon bands. The light atom with the largest share is C (83%), which is nearest to O at 1.52 Å and O at 1.52 Å.", "r²SCAN": 941.0, "HSE06": 976.0, "PBEsol": 940.0, "RPBE": 929.0}], "agreement": {"margin": 10.0, "all methods": {"on_each_member's_sign": {"agree": 3, "disagree": 0}, "on_each_pair's_order": {"agree": 3, "disagree": 0}}, "HSE06 against r²SCAN": {"on_each_member's_sign": {"agree": 3, "disagree": 0}, "on_each_pair's_order": {"agree": 3, "disagree": 0}, "mean_difference": 36.7, "mean_absolute_difference_as_percent_of_the_mean_size": 4.1, "mean_absolute_difference_in_changes_between_members_as_percent_of_their_mean_size": 81.3}, "PBEsol against r²SCAN": {"on_each_member's_sign": {"agree": 3, "disagree": 0}, "on_each_pair's_order": {"agree": 3, "disagree": 0}, "mean_difference": 2.67, "mean_absolute_difference_as_percent_of_the_mean_size": 1.8, "mean_absolute_difference_in_changes_between_members_as_percent_of_their_mean_size": 58.7}, "RPBE against r²SCAN": {"on_each_member's_sign": {"agree": 3, "disagree": 0}, "on_each_pair's_order": {"agree": 3, "disagree": 0}, "mean_difference": -10.7, "mean_absolute_difference_as_percent_of_the_mean_size": 1.2, "mean_absolute_difference_in_changes_between_members_as_percent_of_their_mean_size": 2.5}}}]}